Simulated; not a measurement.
{"property": "nucleation of a metal on a surface: a small cluster, flat against heaped", "metal": "Ta", "atoms": 6, "substrate": "Si(111), with one CH₃ on each top Si atom", "series": ["Ta clusters on Si(111), with one CH₃ on each top Si atom, by the number of atoms", "Clusters of 6 atoms on Si(111), with one CH₃ on each top Si atom, by the metal", "Clusters of 6 Ta atoms, by the substrate"], "slab": "The slab was cut from the bulk crystal, with 3 bilayers and an H-capped back. The lowest bilayer and its H are held. Its cell has 99 atoms. A cluster on top may be only metastable, and bindings can't be compared between metals here.", "method": "Plane-wave PAW DFT, with a dipole correction, a 2×2 k-mesh and 0.03 eV of Gaussian smearing, from which the energies are extrapolated to none. r²SCAN+rVV10 (cutoff 510 eV) chose the structures. PBEsol (510 eV) and rev-vdW-DF2 (510 eV) relaxed those again wherever they give a value, with no wider search. All are on r²SCAN+rVV10's lattice. HSE06+D3(BJ) (510 eV) gives single points on r²SCAN+rVV10's structures. In the DFT code each final energy had a search for lower electronic states with collinear spins, which doesn't try every magnetic order. There is no spin–orbit, zero-point or thermal term, and no vibrations were calculated. The free atom is in each method's lowest state, which needn't be the real atom's.", "search": "The learned potentials PET-MAD-S v1.6.0 and PET-OMat-S v1.0.0 (with D3) and a third one relaxed 530 random, grown and altered starts, and any that split or came within 4.3 Å of its periodic image was dropped. r²SCAN+rVV10 at 450 eV on a 1×1 k-mesh shifted off Γ began to relax 11 of their low structures, and went on with 5, of which 1 had the full settings. A potential also chose some of the relaxations' steps, but every structure here ends on DFT's own forces (at most 0.06 eV/Å, or 0.08 in the other relaxed methods).", "definitions": "A cluster is heaped if an atom sits on top of others, or stands over 1.2 Å above one and clearly further from the slab, so an upright one counts. Any other is called flat, and can be tilted, puckered or even three-dimensional. Either may be a saddle. One under which a bond of the slab has parted counts apart, as reacted. Reactions, alloying and defects weren't searched for. But for their difference, the energies are of the lower of flat and heaped, and a positive binding is a gain.", "known_errors": "This method missed our own marks against measurements. In r²SCAN+rVV10, dimers' binding on metals had a median error of 47% (0.09 eV; always guessing the measured median gives 34%), too strong in 6 of 14, with the right sign in 10 of 11 changes over 0.1 eV. Lone atoms' binding, nearly all on metals, had a median error of 26% (0.53 eV; always guessing the measured median gives 15%), too strong in 21 of 26, with the right sign in 48 of 62 changes over 0.1 eV. Whether the flat cluster of six is the lower gave the observed wetting in 50 of 59 pairs, and wrongly said 'wets' in 9 and 'does not wet' in 0, while guessing that metals alone are wetted gets 50. No nitride, silica or passivated face was among these. A search of twice the effort from another seed, on 25 random pairs of this sort, ended over 0.1 eV lower for 8 of 129 structures and as much higher for 1 (by at most 1.2 eV, or 11% of that one's binding against free atoms). It found 6 forms that the first hadn't, and missed 3. With a denser mesh (and a metal one layer thicker) or a wider sheet, the binding per atom of 12 clusters of four against free atoms moved by at most 0.09 eV (2%). Heaped less flat moved by at most 0.11 eV (10% of its mean size), but for one case whose new search missed the lowest heap, by 2.0 eV.", "doubts": ["Some of these results are doubtful; see the notes after them."], "energies_eV": {"binding per atom, against lone adatoms": {"PBEsol": 5.36, "rev-vdW-DF2": 4.93}, "binding of the last atom, against a lone adatom": {"PBEsol": 6.53, "rev-vdW-DF2": 6.01}, "energy per atom over the bulk metal": {"PBEsol": 3.27, "rev-vdW-DF2": 3.14}, "binding per atom, against free atoms": {"PBEsol": 5.67, "rev-vdW-DF2": 5.12}, "binding against two clusters, of 4 and 2 atoms": {"PBEsol": 7.15, "rev-vdW-DF2": 7.08}, "binding against two clusters, of 3 and 3 atoms": {"PBEsol": 5.99, "rev-vdW-DF2": 7.48}}, "agreement_on_the_sign": {"binding per atom, against lone adatoms": "all 4 methods agree"}, "forms_not_found": {"flat": "Of the flat structures that r²SCAN+rVV10 followed, 3 became heaped."}, "structures_in_r²SCAN+rVV10": {"surface_cell_ang": [[11.53, 0.0], [-5.77, 9.99]], "heaped": {"shape": "three-dimensional", "raised_atoms": 4, "distances_between_neighbours_ang": [2.52, 2.52, 2.52, 2.53, 2.55, 2.55, 2.56, 2.56, 2.65, 2.67, 3.02, 3.05, 3.08], "each_atom's_nearest_in_the_slab_ang": ["H 3.71", "H 2.31, H 2.36, C 2.59", "H 2.19, C 2.57", "H 5.25", "H 5.22", "H 3.69"], "heights_over_the_clean_slab's_highest_atom_but_H_ang": [4.03, 2.46, 2.44, 5.48, 5.49, 3.96], "largest_move_of_a_slab_atom_but_H_ang": 0.08, "bader_charge_e": 0.32, "atoms'_Hirshfeld_moments_muB": [0.0, 0.3, 0.3, 0.6, 0.6, 0.0], "moment_of_the_cell_muB": 1.9, "highest_filled_and_lowest_empty_level_on_the_mesh_from_the_vacuum_eV": [-3.28, -3.22], "binding_within_the_cluster_lifted_off_and_frozen_eV": 28.29, "binding_of_that_frozen_cluster_to_the_slab_eV": 1.13, "distance_to_its_periodic_image_ang": 8.9, "atoms_from_its_middle_ang": ["Ta -1.33 0.77 0.05", "Ta 0.64 1.16 -1.52", "Ta -0.69 -1.12 -1.54", "Ta 0.70 1.14 1.50", "Ta -0.65 -1.17 1.51", "Ta 1.33 -0.78 -0.01"], "nearest_slab_atoms_ang": ["H -0.60 -0.69 -3.68", "H -0.06 1.65 -3.66", "H 1.59 0.91 -3.67", "H -0.38 -2.49 -3.66", "C -1.01 -1.67 -4.02", "C 0.98 1.76 -4.02", "H -2.05 -1.79 -3.67", "H 1.41 2.70 -3.65", "H -2.26 0.98 -3.53", "H 1.91 -1.70 -3.53"]}}, "states_in_HSE06+D3(BJ)": {"heaped": {"moment_of_the_cell_muB": 2.0, "highest_filled_and_lowest_empty_level_on_the_mesh_from_the_vacuum_eV": [-3.32, -3.23]}, "clean slab": {"band_edges_from_the_vacuum_on_a_3x3_mesh_through_Gamma_eV": [-4.23, -2.56]}}, "lone_adatom": {"binding_against_the_free_atom_eV": {"PBEsol": 0.31, "rev-vdW-DF2": 0.19}, "in_r²SCAN+rVV10": {"each_atom's_nearest_in_the_slab_ang": ["H 2.31"], "heights_over_the_clean_slab's_highest_atom_but_H_ang": [2.61], "largest_move_of_a_slab_atom_but_H_ang": 0.07, "bader_charge_e": 0.07, "atoms'_Hirshfeld_moments_muB": [2.8], "moment_of_the_cell_muB": 3.0, "highest_filled_and_lowest_empty_level_on_the_mesh_from_the_vacuum_eV": [-4.28, -3.25]}}, "free_atom's_unpaired_electrons": {"r²SCAN+rVV10": 3.0, "PBEsol": 3.0, "rev-vdW-DF2": 3.0, "HSE06+D3(BJ)": 3.0}, "bulk_metal_cohesive_energy_eV": {"r²SCAN+rVV10": 8.3, "PBEsol": 8.93, "rev-vdW-DF2": 8.26}, "clean_slab_in_r²SCAN+rVV10": {"band_edges_from_the_vacuum_on_a_3x3_mesh_through_Gamma_eV": [-3.96, -2.72]}, "other_runs": "Those of the lone adatom, the clean slab and the other references are in this pair's record of two atoms, and each smaller cluster's in its own.", "notes_on_the_results": {"doubts": ["The lowest clusters of 2 and 3 lie at another depth than this size's, by over 1.5 Å. So a binding that counts from such a one includes a change of place, and can be large and of either sign.", "With 1, 2, 3, 4 and 5 Ta a reacted structure lies lower in r²SCAN+rVV10, so the intact ones that the energies use are only metastable."]}, "run_times": ["relaxations with a learned potential, and not DFT, 4 runs (105 atoms): 1 to 28 s each on one shared H100.", "search for a cluster's structures on the learned potential PET-MAD-S v1.6.0 (105 atoms): 1,319 s on 8 vCPUs (AMD EPYC).", "search for a cluster's structures on the learned potential PET-OMat-S v1.0.0 (105 atoms): 866 s on 8 vCPUs (AMD EPYC).", "r²SCAN+rVV10 points of a first look at a cluster (first steps chosen on PET-MAD-S v1.6.0, corrected to them), in the DFT code, 2 runs (105 atoms): 399 to 533 s each on 8 vCPUs (AMD EPYC, Intel Xeon).", "r²SCAN+rVV10 points of a first look at a cluster (first steps chosen on PET-OMat-S v1.0.0, corrected to them), in the DFT code, 5 runs (105 atoms): 190 to 426 s each on 8 vCPUs (AMD EPYC, Intel Xeon).", "r²SCAN+rVV10 points of a first look at a cluster, in the DFT code, 4 runs (105 atoms): 183 to 325 s each on 8 vCPUs (AMD EPYC, Intel Xeon).", "r²SCAN+rVV10 points that relax a cluster (first steps chosen on PET-MAD-S v1.6.0, corrected to them), in the DFT code (105 atoms): 1,119 s on 8 vCPUs (AMD EPYC).", "r²SCAN+rVV10 points that relax a cluster, in the DFT code, 4 runs (105 atoms): 158 to 424 s each on 8 vCPUs (Intel Xeon).", "r²SCAN+rVV10 points that relax a cluster, with the search for lower states, in the DFT code (105 atoms): 903 s on 16 vCPUs (Intel Xeon).", "PBEsol points that relax a cluster, with the search for lower states, in the DFT code (105 atoms): 681 s on 16 vCPUs (AMD EPYC).", "rev-vdW-DF2 points that relax a cluster, with the search for lower states, in the DFT code (105 atoms): 1,120 s on 16 vCPUs (Intel Xeon).", "HSE06+D3(BJ) single point of a cluster on its slab, with the search for lower states, in the DFT code (105 atoms): 1,752 s on 32 vCPUs (Intel Xeon).", "r²SCAN+rVV10 single points of a cluster lifted off its slab, with the search for lower states, in the DFT code (6 atoms): 492 s on 8 vCPUs (AMD EPYC 9755)."]}